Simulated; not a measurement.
{"formula": "Ac4Tc6O19", "space_group": "I23", "property": "magnetic ground state among collinear orders", "method": {"name": "r²SCAN", "program": "dft", "known_error": "On oxides and halides that come out as metals without a U in our tests, it told rightly whether a magnet has a net moment or is an antiferromagnet in 25 of 44, and gave moments to 32 of 38 that have no magnetic order."}, "notes": ["The moments are spins alone, and a site's is that within a sphere whose radius is about 0.4 of its atom's shortest bond. That holds only a third to three quarters of a 4d or 5d ion's spin.", "A label such as O3 counts that element's sites, in the structure's order.", "The values with spin–orbit coupling rest on a further run, with no atom moved and the spins started along c. All the others leave it out.", "Without a U, r²SCAN can turn an insulating oxide or halide with moments into a metal.", "r²SCAN can give a metal moments that are too large, or that the real one lacks, and can choose the wrong order."], "caution": "Some of these results are doubtful; see the notes after them.", "values": {"magnetic_order": "antiferromagnetic", "kind_of_order_is_decided_in_this_method": true, "net_moment_μB_per_formula_unit": 0.0, "site_moments_μB": {"Tc": [0.98, -0.98], "O3": [0.06, -0.06, 0.03, -0.03]}, "with_spin_orbit": {"sizes_of_spin_moments_μB": {"Tc": 0.98}}, "without_it_on_the_same_k_points": {"sizes_of_spin_moments_μB": {"Tc": 0.98}}, "list_of_orders": [{"order": "the ground state's order (spins opposed in all of the Tc–Tc pairs at 2.40 Å, half at 3.58 Å and all at 6.82 Å)", "energy_meV_per_magnetic_atom": -101}, {"order": "spins opposed in all of the Tc–Tc pairs at 2.40 Å, half at 3.58 Å and none at 6.82 Å", "energy_meV_per_magnetic_atom": -100}, {"order": "spins opposed in 2/3 of the Tc–Tc pairs at 2.40 Å, half at 3.58 Å and 2/3 at 6.82 Å", "energy_meV_per_magnetic_atom": -38}, {"order": "spins opposed in none of the Tc–Tc pairs at 2.40 Å, all at 3.58 Å and all at 6.82 Å (0.2 μB on Tc)", "energy_meV_per_magnetic_atom": -2.5}, {"order": "no moments", "energy_meV_per_magnetic_atom": 0}]}, "structure": {"cell": {"a": 9.176}, "sites": [["Ac", "8c", 0.1625, 0.1625, 0.1625], ["Tc", "12e", 0.1368, 0.5, 0], ["O", "2a", 0, 0, 0], ["O", "12d", 0.331, 0, 0], ["O", "24f", 0.0227, 0.2872, 0.6526]], "relaxed_in": "r²SCAN", "starting_structure": "a guess, made by putting other elements into another crystal's structure, and relaxing or resizing it with learned potentials"}, "ground_state": {"method": "r²SCAN", "program": "dft", "energy_above_hull_meV_per_atom": 0}, "notes_on_the_results": {"notes": ["By their coarse meshes of k-points, the list's energies can be several meV off.", "Spins are opposed in all of the Tc–Tc pairs at 2.51 Å and in half at 3.56 Å. The spins form alternating (111) layers, 1.2 to 1.4 Å apart.", "This is the lowest state found from 11 collinear starts. The list's distances and energies, per Tc, are from rougher runs with fewer k-points, on the structure relaxed from parallel spins. With the two compared states relaxed and with the full k-points, this state lies 147 meV per Tc below the state without moments. The list leaves out further states, from +14.6 up.", "In its magnetic order, a distortion shifts atoms by up to 0.01 Å, which is averaged out in the structure that is given.", "The ground state's Fermi level lies about 0.3 eV below a gap of about 0.5 eV, with 2 holes between them for every 29 atoms."]}}